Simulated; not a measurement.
{"formula": "CaRu2O6", "space_group": "Pnma", "property": "orbital make-up of the electronic states", "method": {"name": "r²SCAN, with Löwdin's projections of the states", "program": "our DFT code", "known_error": "In our tests on 61 crystals, our DFT code and VASP agreed within 0.05 eV on a centre and 1 point on a share nine times in ten, but another choice of orbitals often changes a share by 10 to 60% of itself, and typically moves a centre by 0.1 eV, or by 0.3 for an early metal's d and 0.7 for a metal's p."}, "notes": ["Our DFT code projects the states on free atoms' orbitals, made orthogonal by Löwdin's method, and our own script averages over energy, so counts and shares are approximate.", "A shell's centre is the mean energy of the middle 80% of its filled states, over all its element's atoms, and its marks are the means around their 10% and 90% points. Its count includes its share of the bonds, so a formally empty shell has one too.", "What a shell has below the lowest energy that is counted, as in the 2s bands of N, O and F, is left out, so its count can be short.", "Energies are from the valence-band top, and states are counted down to −12 eV. A shell may have gaps between its marks, so its centre is a mean and needn't be a level. Weight in a distant band can pull a mark far out, and the centre too.", "The shares of the highest filled and the lowest empty state are means over any states that are degenerate with them. Those within 0.3 eV can differ, since a flatter band nearby can outweigh that state.", "The rest of the states lies in shells that aren't named, such as most elements' outer s, or in no orbital, as between the atoms. Most metals' empty p shells aren't projected on, so their neighbours' counts and shares take in part of that weight.", "The empty d shell of Ca is projected on for the shares, and not for the counts.", "The d shell of Ca is wide enough to take in part of the neighbours' states, so its weight in the filled states can be too high.", "The remaining notes are on the crystal's structure and ground state.", "r²SCAN can choose the wrong magnetic order, or give one to a crystal that really has none."], "caution": "The crystal's structure or ground state is in some doubt; see the notes after the results.", "values": {"filled_shells": {"Ru 4d": {"electrons_per_atom": 5.6, "centre_eV": -4.58, "lower_mark_eV": -7.3, "upper_mark_eV": -0.8}, "O 2p": {"electrons_per_atom": 4.9, "centre_eV": -3.77, "lower_mark_eV": -6.8, "upper_mark_eV": -1.3}}, "shares_within_0.3_eV_of_the_valence_band_top_percent": {"O 2p": 59, "Ru 4d": 37, "Ca 3d": 1, "the rest": 2}, "shares_within_0.3_eV_of_the_conduction_band_bottom_percent": {"Ru 4d": 63, "O 2p": 32, "Ca 3d": 1, "the rest": 5}, "shares_of_the_highest_filled_state_percent": {"O 2p": 57, "Ru 4d": 39, "Ca 3d": 2, "the rest": 2}, "shares_of_the_lowest_empty_state_percent": {"Ru 4d": 67, "O 2p": 27, "Ca 3d": 1, "the rest": 5}}, "structure": {"cell": {"a": 10.782, "b": 7.309, "c": 5.294}, "sites": [["Ca", "4c", 0.0456, 0.25, 0.0452], ["Ru", "8d", 0.1394, 0.501, 0.5589], ["O", "4c", 0.1446, 0.25, 0.4457], ["O", "4c", 0.3744, 0.25, 0.1733], ["O", "8d", 0.0231, 0.5418, 0.2742], ["O", "8d", 0.2177, 0.0627, 0.8676]], "relaxed_in": "r²SCAN", "starting_structure": "a guess, made by putting other elements into another crystal's structure, and relaxing or resizing it with learned potentials"}, "ground_state": {"method": "r²SCAN", "program": "our DFT code", "energy_above_hull_meV_per_atom": 0, "magnetic_order": "antiferromagnetic"}, "notes_on_the_results": {"notes": ["The remaining notes are on the crystal's structure and ground state.", "Without a U, the gap in r²SCAN of a compound with moments on an open d shell can be several times too narrow.", "The ground state leaves out spin–orbit coupling, which is strong on Ru, and can change or remove the moments, and with them the order and any gap."]}, "run_times": {"this_property": ["Our DFT code, r²SCAN single point with density of states, 2 runs (36 atoms, 72 k-points, 528-point k-mesh for the density of states, spin-polarised): 6.1 to 6.2 min each on 16 vCPUs (AMD EPYC).", "Of these, the runs added for the analysis of the shells (methods run: r²SCAN) used 99 vCPU-minutes.", "Of these, the runs added for the analysis of the band edges (methods run: r²SCAN) used 98 vCPU-minutes.", "A calculation may also rest on runs that weren't added for it."]}}